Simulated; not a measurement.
{"property": "ideal tensile strength", "host": "ZnO", "host_structure": "wurtzite", "load": "tension along [2 -1 -1 0]", "hydrostatic_pressure_GPa": 4, "series": ["The ideal strength of wurtzite ZnO in tension along [2 -1 -1 0], by pressure"], "definition": "The crystal is stretched along [2 -1 -1 0], which is z, with its atoms and the other five stresses relaxed. The x axis is along [0 0 0 1]. The pressure, which is negative in tension, is applied first and kept. Strains are from that state, and stresses are beyond it. The ideal strength is the first peak of the true stress against the engineering strain, along a path that keeps the cell's periodicity and the symmetry that the load leaves. It is an upper bound for a crystal with no defects, and real ones usually fail far below it.", "method": "r²SCAN, PBEsol and RPBE each relaxed the crystal and followed its own path, in VASP 6.6.1 (a patched build), in a cell of 4 atoms with 3,000 k-points and Gaussian smearing of 0.1 eV. All values are from plane waves to 600 eV and the PAW datasets Zn_GW and O_GW_new. Stresses were corrected for the basis's Pulay stress. An optimiser of ours relaxed whatever the load's symmetry leaves free, until what was left should change the stress by about 1% or 0.02 GPa, though a point, even the peak, can be some 6% high where the crystal is about to give way. The highest point was then nudged, within that symmetry, and relaxed again more tightly. A fall of under 2% or 0.03 GPa isn't counted as a peak. The peak is the highest calculated point, so its strain can be off by half a step, and its stress can be about 2% low. HSE06 is a single point at r²SCAN's peak, on 144 k-points. Its stress is the slope of its energy along that path, with r²SCAN's change to the finer mesh added, so it only estimates its own peak. The runs had no spin. r²SCAN's path was tested near its highest stress, and further back if it was unstable there. The test took the phonons by finite displacements (Phonopy), at the 8 wavevectors of a supercell of 32 atoms with 64 k-points, and long waves in every direction from the elastic constants under that stress. It misses instabilities at other wavevectors, and any that has healed by that strain. Wavevectors are in the conventional cell's reciprocal vectors. Gaps are those on the k-mesh. There is no spin–orbit coupling, zero-point motion or temperature.", "known_errors": "Values of this sort haven't been checked against measurements. In a sample of cases, a finer k-mesh with less smearing moved most peaks by under 1%, but several metals' by up to 7%. Where a curve pauses, the mesh can also decide whether that pause counts as the first peak, and so change the value severalfold. Single points in a second code, our DFT code, on the same structures gave most peak stresses within 2%, and all over 1 GPa within 6%. Where PBEsol's peak was estimated in the same way as HSE06's, as a test, it missed that functional's own by 1% at the median, but by over 10% in a few cases.", "peak_stress_GPa": {"r2SCAN": 12.9, "PBEsol": 13.4, "RPBE": 14.9, "HSE06": 15.6}, "agreement": "The methods span 2.7 GPa, or 19% of their mean size.", "strain_at_the_peak_percent": {"r2SCAN": 15.8, "PBEsol": 16.4, "RPBE": 18.8}, "how_the_path_ends": {"r2SCAN, PBEsol and RPBE": "The stress passes through a smooth peak."}, "earlier_instability": "In r²SCAN no tested phonon or long wave is clearly unstable at a strain of 15.0%, where the stress is 98% of its highest.", "unstrained_crystal": {"space_group": "P6_3mc (186)", "conventional_cell_to_which_the_indices_refer": {"r2SCAN": {"a_ang": 3.213, "c_ang": 5.172, "gamma": 120.0}, "PBEsol": {"a_ang": 3.203, "c_ang": 5.171, "gamma": 120.0}, "RPBE": {"a_ang": 3.285, "c_ang": 5.297, "gamma": 120.0}}, "structure_r2SCAN": {"cell_ang": [[0.0, 0.0, 3.213], [0.0, -2.783, -1.607], [5.172, 0.0, 0.0]], "atoms_ang": ["Zn -0.008 -1.855 0.000", "Zn 2.578 -0.928 1.607", "O 1.957 -1.855 0.000", "O 4.543 -0.928 1.607"]}}, "path_r2SCAN": {"columns": ["strain_percent", "stress_GPa", "enthalpy_meV_per_atom", "volume_change_percent", "strain_along_x_percent", "strain_along_y_percent", "the_Zn–O_bond_that_stretches_most_ang", "gap_eV"], "rows": ["0.0 | -0.01 | 0.0 | 0.0 | 0.0 | 0.0 | 1.956 | 1.27", "1.0 | 1.12 | 0.4 | 0.2 | -0.3 | -0.5 | 1.959 | 1.25", "2.5 | 2.73 | 2.5 | 0.4 | -0.7 | -1.3 | 1.962 | 1.24", "5.0 | 5.23 | 9.5 | 0.6 | -1.6 | -2.6 | 1.968 | 1.22", "7.5 | 7.64 | 20.6 | 0.6 | -2.5 | -4.1 | 1.972 | 1.22", "10.0 | 9.82 | 35.3 | 0.3 | -3.4 | -5.6 | 1.978 | 1.23", "12.5 | 11.7 | 52.8 | -0.4 | -4.6 | -7.2 | 1.983 | 1.26", "15.0 | 12.7 | 72.1 | -1.6 | -5.9 | -9.1 | 1.99 | 1.33", "15.4 | 12.8 | 75.5 | -1.9 | -6.1 | -9.4 | 1.992 | 1.34", "15.8 | 12.9 | 78.9 | -2.1 | -6.3 | -9.8 | 1.993 | 1.36", "17.5 | 12.5 | 91.6 | -3.6 | -7.7 | -11.1 | 1.999 | 1.44"]}, "tests_of_stability_r2SCAN": {"columns": ["strain_percent", "lowest_phonon", "stiffness_of_the_softest_long_wave_GPa"], "rows": ["15.0 | 1.93 THz at q = (0.5, 0, 0) | 9.0"]}, "path_PBEsol_strain_percent_and_stress_GPa": "0.0 0.0; 1.0 1.06; 2.5 2.63; 5.0 5.25; 7.5 7.63; 10.0 9.92; 12.5 11.9; 15.0 13.1; 16.4 13.4; 17.5 13.2; 17.8 13.1; 18.1 12.3; 18.8 -6.4", "path_RPBE_strain_percent_and_stress_GPa": "0.0 -0.06; 1.0 1.11; 2.5 2.73; 5.0 5.3; 7.5 7.75; 10.0 10.1; 12.5 12.2; 15.0 13.9; 17.5 14.7; 18.8 14.9; 20.0 14.8; 20.3 14.4; 20.6 13.3", "at_the_highest_stress_r2SCAN": {"space_group": "Cmc2_1 (36)", "stresses_xx_yy_zz_yz_xz_xy_GPa_tension_positive": [0.01, 0.01, 12.9, 0.0, 0.0, 0.0], "bonds_in_the_cell_with_their_lengths_unstrained_and_here_ang": ["6 Zn–O: 1.96 to 1.99", "2 Zn–O: 1.97 to 1.99"], "structure": {"cell_ang": [[0.0, 0.0, 3.723], [0.0, -2.51, -1.861], [4.843, 0.0, 0.0]], "atoms_ang": ["Zn -0.082 -1.584 0.000", "Zn 2.340 -0.926 1.861", "O 1.908 -1.490 0.000", "O 4.329 -1.020 1.861"]}}, "gaps_there_on_HSE06's_mesh_eV": {"HSE06": 2.54, "r2SCAN": 1.36}, "run_times": ["r²SCAN relaxation of the crystal, in VASP, 2 runs (4 atoms): 239 to 609 s each on 16 vCPUs (AMD EPYC).", "r²SCAN relaxations along the path, in VASP, 3 runs (4 atoms): 439 to 2,191 s each on 16 vCPUs (AMD EPYC).", "HSE06 single point at the peak, in VASP (4 atoms): 608 s on 32 vCPUs (AMD EPYC).", "r²SCAN single point at the peak, in VASP (4 atoms): 26 s on 16 vCPUs (AMD EPYC).", "r²SCAN phonons and stiffness of the unstrained crystal, in VASP (32 atoms): 4,024 s on 32 vCPUs (AMD EPYC).", "r²SCAN phonons and stiffness of the strained crystal, in VASP (32 atoms): 4,035 s on 32 vCPUs (AMD EPYC).", "PBEsol relaxation of the crystal, in VASP (4 atoms): 62 s on 16 vCPUs (Intel Xeon).", "PBEsol relaxations along the path, in VASP, 2 runs (4 atoms): 355 to 1,610 s each on 16 vCPUs (AMD EPYC).", "RPBE relaxation of the crystal, in VASP (4 atoms): 88 s on 16 vCPUs (AMD EPYC).", "RPBE relaxations along the path, in VASP, 2 runs (4 atoms): 424 to 1,281 s each on 16 vCPUs (AMD EPYC)."]}